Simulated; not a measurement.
{"subject": "Diffusion of C in place of N, with one N vacancy, along the Σ13 (510)[001] symmetric tilt boundary of TiN (rock salt)", "series": ["Vacancies, alone or with a guest, diffusing along the Σ13 (510)[001] symmetric tilt boundary of TiN (rock salt), in which the moving element changes", "Diffusion of C in place of N, with one N vacancy, along grain boundaries of TiN (rock salt), in which the boundary changes"], "method": "Plane-wave PAW r²SCAN, at a cutoff of 510 eV, with no spin–orbit coupling, zero-point energy, tunnelling or entropy. The periodic cell has 232 sites and one defect, 8.5 Å from its images. Its size is fixed, as are the atoms at its second boundary, 13.3 Å away. The perfect crystal's cell has 128 sites, and meshes that are about as dense. A learned potential proposed the defect's forms and the hops between them, some of several atoms at once, within about 4.5 Å of the boundary. An optimiser of ours then relaxed on r²SCAN's forces the forms that might be lowest, and the forms and saddles of the lowest routes, aiming at 0.03 eV/Å, on 4 k-points and with a Gaussian smearing of 0.25 eV. Those runs had no spin. It passed by those of the host's hops that the potential, corrected by the case's DFT results, put about 0.3 eV or more under their route's top. Hops in which atoms pass from site to site in a ring round the cell were left out. Each relaxed hop was traced from end to end, in steps that move no atom by more than about 1 Å, so a short one may have no points but its ends and its top. No frequencies were calculated. Each energy is a single point on 24 k-points, with a search for lower electronic states, extrapolated from a smearing of 0.15 eV. There the program solves a few k-points and interpolates to the rest, and the search's trials take a coarser mesh. The other methods are such single points on r²SCAN's deciding structures, on 24 k-points, scaled to their own volume of TiN: PBEsol (480 eV, lengths × 0.9931) and RPBE (480 eV, lengths × 1.01). Lengths, charges and moments are r²SCAN's. A route is a chain of hops that carries C on without end, at least partly along the named direction, and its migration barrier is its highest point over that defect's lowest form. A guest and its vacancy or extra atom travel together, within about half the cell's width, so routes on which they part are left out. Of the host's atoms only N was sent from site to site, so forms and routes with antisites weren't sought, though any that turned up count. They could raise or lower the barrier. Each migration barrier counts from the lowest state in its own cell, so where the boundary binds the mover it can have a higher one than the crystal and still carry more.", "known_errors": "In random cases without a gap, a second search, twice as hard and on another potential, changed the easiest direction's value by 0.03 eV on average (2% of the mean value), and by over 0.1 eV in 4 of 32, and the other direction's by 0.02 eV on average (1% of the mean value), and by over 0.1 eV in 3 of 32. In tests, mostly of metals' grain boundaries, a new search in a cell of about twice the area changed the easiest direction's value by 0.15 eV on average (8% of the mean value), and by over 0.1 eV in 7 of 12, and the other direction's by 0.13 eV on average (6% of the mean value), and by over 0.1 eV in 3 of 11. One ordered boundary or interface at 0 K isn't a real one, which is more disordered and has many routes.", "lab_check": "Too few measurements could be compared to pass or fail our migration barriers in conducting compounds. The mean error of r²SCAN was 1.56 eV for 3 loosely measured activation energies of guests in films of TiN (205% of their size, with all of ours too high). Such measurements disagree widely, and a film may have open gaps between its grains.", "clean_boundary": {"method": "r²SCAN", "crystal": "rock salt", "sigma": 13, "disorientation_deg": 22.62, "energy_J_m2": 2.165, "excess_volume_A": 1.24, "work_of_separation_J_m2": 1.45, "roomiest_hole_radius_A": 2.83, "roomiest_hole_radius_in_the_bulk_A": 1.83, "repeat_in_coincidence_cells": 1, "found_by": "A search of 475 trials on interatomic potentials, ranked by the learned PET-MAD, varied the grains' slide, the boundary's number of atoms and its repeat, at the crystal's composition. r²SCAN relaxed the lowest candidates, and this is the lowest of those that ended soundly, or the simplest that ties with it."}, "in_the_perfect_crystal": [{"defect": "C in place of N, with one N vacancy", "searched": {"PET-MAD": {"starts": 20, "forms": 5, "paths": 11}, "r²SCAN": {"forms": 4, "paths": 1}}, "forms": [{"form": "A", "C": {"neighbours_A": {"Ti": [2.05, 2.09, 2.1, 2.1, 2.11, 2.11]}, "next_atom_beyond_those_A": 2.99, "Voronoi_volume_A3": 9.2, "from_the_nearest_N_site_A": 0.0}, "emptiest_N_site_before_it_was_emptied": {"neighbours_A": {"Ti": [2.12, 2.12, 2.12, 2.12, 2.12, 2.12]}, "next_atom_beyond_those_A": 2.99, "Voronoi_volume_A3": 9.5}, "nearest_atom_to_that_site_now_A": 2.18, "C_to_that_A": 4.23, "over_the_lowest_form_eV": {"r²SCAN": 0.0}}, {"form": "B", "C": {"neighbours_A": {"Ti": [2.1, 2.1, 2.1, 2.1, 2.1, 2.1]}, "next_atom_beyond_those_A": 3.0, "Voronoi_volume_A3": 9.3, "from_the_nearest_N_site_A": 0.0}, "emptiest_N_site_before_it_was_emptied": {"neighbours_A": {"Ti": [2.12, 2.12, 2.12, 2.12, 2.12, 2.12]}, "next_atom_beyond_those_A": 2.99, "Voronoi_volume_A3": 9.5}, "nearest_atom_to_that_site_now_A": 2.18, "C_to_that_A": 5.18, "over_the_lowest_form_eV": {"r²SCAN": 0.07}}, {"form": "C", "C": {"neighbours_A": {"Ti": [2.09, 2.09, 2.1, 2.11, 2.11, 2.11]}, "next_atom_beyond_those_A": 2.99, "Voronoi_volume_A3": 9.3, "from_the_nearest_N_site_A": 0.02}, "emptiest_N_site_before_it_was_emptied": {"neighbours_A": {"Ti": [2.12, 2.12, 2.12, 2.12, 2.12, 2.12]}, "next_atom_beyond_those_A": 2.99, "Voronoi_volume_A3": 9.5}, "nearest_atom_to_that_site_now_A": 2.19, "C_to_that_A": 2.97, "over_the_lowest_form_eV": {"r²SCAN": 0.08}}], "main_hops": [{"hop": 1, "between_forms": ["C", "C"], "atoms_that_move_A": [["C", 2.96]], "C_at_the_top": {"neighbours_A": {"Ti": [1.86, 1.86]}, "next_atom_beyond_those_A": 2.43, "Voronoi_volume_A3": 10.8, "Bader_charge_e": -1.77}, "top_over_its_two_ends_eV": {"r²SCAN": [4.47, 4.47]}, "top_over_the_lowest_form_eV": {"r²SCAN": 4.55}}], "lowest_route_in_any_direction": {"hops_in_a_repeat": 7, "repeat_A": 3.0, "highest_hop": 1, "migration_barrier_eV": {"r²SCAN": 4.55, "PBEsol": 4.42, "RPBE": 4.13}}}], "at_the_boundary": [{"defect": "C in place of N, with one N vacancy", "searched": {"PET-MAD": {"starts": 192, "forms": 196, "paths": 596}, "r²SCAN": {"forms": 62, "paths": 29, "further_tops_looked_at": 17}}, "forms": [{"form": "A", "C": {"height_A": 1.13, "neighbours_A": {"Ti": [2.04, 2.1, 2.1, 2.13, 2.14, 2.2]}, "next_atom_beyond_those_A": 2.94, "Voronoi_volume_A3": 9.6, "from_the_nearest_N_site_A": 0.01, "Bader_charge_e": -2.0}, "emptiest_N_site_before_it_was_emptied": {"height_A": 3.28, "neighbours_A": {"Ti": [2.1, 2.11, 2.11, 2.12, 2.12, 2.21]}, "next_atom_beyond_those_A": 2.83, "Voronoi_volume_A3": 9.6}, "nearest_atom_to_that_site_now_A": 2.15, "C_to_that_A": 4.44, "over_the_lowest_form_eV": {"r²SCAN": 0.0}}, {"form": "B", "C": {"height_A": 3.28, "neighbours_A": {"Ti": [2.04, 2.04, 2.1, 2.14, 2.15, 2.17]}, "next_atom_beyond_those_A": 2.85, "Voronoi_volume_A3": 9.3, "from_the_nearest_N_site_A": 0.01, "Bader_charge_e": -1.95}, "emptiest_N_site_before_it_was_emptied": {"height_A": 3.28, "neighbours_A": {"Ti": [2.1, 2.11, 2.11, 2.12, 2.12, 2.21]}, "next_atom_beyond_those_A": 2.83, "Voronoi_volume_A3": 9.6}, "nearest_atom_to_that_site_now_A": 2.16, "C_to_that_A": 4.23, "over_the_lowest_form_eV": {"r²SCAN": 0.04}}, {"form": "C", "C": {"height_A": 1.11, "neighbours_A": {"Ti": [2.02, 2.11, 2.11, 2.11, 2.23, 2.26]}, "next_atom_beyond_those_A": 2.95, "Voronoi_volume_A3": 9.9, "from_the_nearest_N_site_A": 0.02, "Bader_charge_e": -2.01}, "emptiest_N_site_before_it_was_emptied": {"height_A": 3.28, "neighbours_A": {"Ti": [2.1, 2.11, 2.11, 2.12, 2.12, 2.21]}, "next_atom_beyond_those_A": 2.83, "Voronoi_volume_A3": 9.6}, "nearest_atom_to_that_site_now_A": 2.16, "C_to_that_A": 3.07, "over_the_lowest_form_eV": {"r²SCAN": 0.08}}, {"form": "D", "C": {"height_A": 1.5, "neighbours_A": {"Ti": [2.03, 2.03, 2.1, 2.12, 2.27]}, "next_atom_beyond_those_A": 2.97, "Voronoi_volume_A3": 12.4, "from_the_nearest_N_site_A": 0.06, "Bader_charge_e": -1.89}, "emptiest_N_site_before_it_was_emptied": {"height_A": 1.57, "neighbours_A": {"Ti": [2.06, 2.08, 2.12, 2.12, 2.22]}, "next_atom_beyond_those_A": 2.96, "Voronoi_volume_A3": 12.8}, "nearest_atom_to_that_site_now_A": 2.15, "C_to_that_A": 4.23, "over_the_lowest_form_eV": {"r²SCAN": 0.19}}, {"form": "E", "C": {"height_A": 1.46, "neighbours_A": {"Ti": [2.06, 2.09, 2.11, 2.12, 2.29]}, "next_atom_beyond_those_A": 2.97, "Voronoi_volume_A3": 12.6, "from_the_nearest_N_site_A": 0.11, "Bader_charge_e": -1.95}, "emptiest_N_site_before_it_was_emptied": {"height_A": 1.57, "neighbours_A": {"Ti": [2.06, 2.08, 2.12, 2.12, 2.22]}, "next_atom_beyond_those_A": 2.96, "Voronoi_volume_A3": 12.8}, "nearest_atom_to_that_site_now_A": 2.15, "C_to_that_A": 3.7, "over_the_lowest_form_eV": {"r²SCAN": 0.28}}, {"form": "F", "C": {"height_A": 1.45, "neighbours_A": {"Ti": [2.09, 2.1, 2.11, 2.15, 2.3]}, "next_atom_beyond_those_A": 2.98, "Voronoi_volume_A3": 13.1, "from_the_nearest_N_site_A": 0.13, "Bader_charge_e": -2.0}, "emptiest_N_site_before_it_was_emptied": {"height_A": 2.01, "neighbours_A": {"Ti": [2.04, 2.07, 2.12, 2.12, 2.19]}, "next_atom_beyond_those_A": 2.96, "Voronoi_volume_A3": 15.2}, "nearest_atom_to_that_site_now_A": 2.14, "C_to_that_A": 2.92, "over_the_lowest_form_eV": {"r²SCAN": 0.52}}, {"form": "G", "C": {"height_A": 3.27, "neighbours_A": {"Ti": [2.08, 2.1, 2.11, 2.12, 2.14, 2.14]}, "next_atom_beyond_those_A": 2.84, "Voronoi_volume_A3": 9.4, "from_the_nearest_N_site_A": 0.02, "Bader_charge_e": -2.02, "moment_muB": 0.0}, "emptiest_N_site_before_it_was_emptied": {"height_A": 1.12, "neighbours_A": {"Ti": [1.99, 2.12, 2.12, 2.13, 2.27, 2.37]}, "next_atom_beyond_those_A": 2.96, "Voronoi_volume_A3": 10.3}, "nearest_atom_to_that_site_now_A": 2.09, "C_to_that_A": 3.05, "over_the_lowest_form_eV": {"r²SCAN": 0.62}}, {"form": "H", "C": {"height_A": 0.99, "neighbours_A": {"Ti": [1.98, 2.0, 2.08, 2.08, 2.16]}, "next_atom_beyond_those_A": 2.89, "Voronoi_volume_A3": 12.1, "from_the_nearest_N_site_A": 0.08, "Bader_charge_e": -1.88}, "emptiest_N_site_before_it_was_emptied": {"height_A": 3.28, "neighbours_A": {"Ti": [2.1, 2.11, 2.11, 2.12, 2.12, 2.21]}, "next_atom_beyond_those_A": 2.83, "Voronoi_volume_A3": 9.6}, "nearest_atom_to_that_site_now_A": 2.15, "C_to_that_A": 2.77, "over_the_lowest_form_eV": {"r²SCAN": 0.72}}, {"form": "I", "C": {"height_A": 0.94, "neighbours_A": {"Ti": [1.95, 1.99, 2.1, 2.11, 2.21]}, "next_atom_beyond_those_A": 2.87, "Voronoi_volume_A3": 12.6, "from_the_nearest_N_site_A": 0.05, "Bader_charge_e": -1.82}, "emptiest_N_site_before_it_was_emptied": {"height_A": 3.7, "neighbours_A": {"Ti": [2.01, 2.1, 2.1, 2.12, 2.12, 2.12]}, "next_atom_beyond_those_A": 2.99, "Voronoi_volume_A3": 9.2}, "nearest_atom_to_that_site_now_A": 2.11, "C_to_that_A": 5.1, "over_the_lowest_form_eV": {"r²SCAN": 1.14}}], "main_hops": [{"hop": 1, "between_forms": ["one that isn't listed", "F"], "atoms_that_move_A": [["N", 2.9]], "N_at_the_top": {"height_A": 1.29, "neighbours_A": {"Ti": [1.84, 1.87]}, "next_atom_beyond_those_A": 3.3, "Voronoi_volume_A3": 23.5, "Bader_charge_e": -1.51}, "top_over_the_lowest_form_eV": {"r²SCAN": 2.51}}, {"hop": 2, "between_forms": ["E", "E"], "atoms_that_move_A": [["C", 3.62]], "C_at_the_top": {"height_A": 0.0, "neighbours_A": {"Ti": [1.98, 1.98]}, "next_atom_beyond_those_A": 2.47, "Voronoi_volume_A3": 15.6, "Bader_charge_e": -1.71}, "top_over_its_two_ends_eV": {"r²SCAN": [2.26, 2.26]}, "top_over_the_lowest_form_eV": {"r²SCAN": 2.54}}, {"hop": 3, "between_forms": ["F", "D"], "atoms_that_move_A": [["N", 2.89]], "N_at_the_top": {"height_A": 0.74, "neighbours_A": {"Ti": [1.87, 1.89]}, "next_atom_beyond_those_A": 2.93, "Voronoi_volume_A3": 19.7, "Bader_charge_e": -1.56}, "top_over_its_two_ends_eV": {"r²SCAN": [2.07, 2.39]}, "top_over_the_lowest_form_eV": {"r²SCAN": 2.59}}, {"hop": 4, "between_forms": ["G", "C"], "atoms_that_move_A": [["C", 3.06]], "C_at_the_top": {"height_A": 2.17, "neighbours_A": {"Ti": [1.92, 1.92]}, "next_atom_beyond_those_A": 2.14, "Voronoi_volume_A3": 11.0, "Bader_charge_e": -1.83}, "top_over_its_two_ends_eV": {"r²SCAN": [3.05, 3.59]}, "top_over_the_lowest_form_eV": {"r²SCAN": 3.67}}, {"hop": 5, "between_forms": ["H", "I"], "atoms_that_move_A": [["N", 2.98]], "N_at_the_top": {"height_A": 2.79, "neighbours_A": {"Ti": [1.84, 1.92, 1.93]}, "next_atom_beyond_those_A": 2.38, "Voronoi_volume_A3": 11.2, "Bader_charge_e": -1.66}, "top_over_its_two_ends_eV": {"r²SCAN": [3.18, 2.76]}, "top_over_the_lowest_form_eV": {"r²SCAN": 3.9}}], "lowest_route_along_[001]": {"hops_in_a_repeat": 14, "repeat_A": {"[001]": 4.23, "[1-50]": 0.0}, "highest_hop": 3, "migration_barrier_eV": {"r²SCAN": 2.59, "PBEsol": 2.63, "RPBE": 2.52}}, "lowest_route_along_[1-50]": {"hops_in_a_repeat": 29, "repeat_A": {"[001]": 4.23, "[1-50]": 10.79}, "highest_hop": 5, "migration_barrier_eV": {"r²SCAN": 3.9, "PBEsol": 4.03, "RPBE": 3.6}}}], "result": {"in the perfect crystal": {"migration_barrier_eV": {"r²SCAN": 4.55, "PBEsol": 4.42, "RPBE": 4.13}}, "along [001]": {"migration_barrier_eV": {"r²SCAN": 2.59, "PBEsol": 2.63, "RPBE": 2.52}}, "along [1-50]": {"migration_barrier_eV": {"r²SCAN": 3.9, "PBEsol": 4.03, "RPBE": 3.6}}, "segregation_energy_eV_negative_if_bound": {"r²SCAN": -0.2, "PBEsol": -0.16, "RPBE": -0.12}, "easiest_top_over_the_lowest_state_in_the_perfect_crystal_eV": {"r²SCAN": 2.38, "PBEsol": 2.47, "RPBE": 2.41}, "easiest_direction_less_the_perfect_crystal_eV": {"r²SCAN": -1.96, "PBEsol": -1.79, "RPBE": -1.61}, "agreement": "The methods agree on the sign. In r²SCAN, PBEsol and RPBE the migration barrier is lower along the boundary. They span 0.35 eV, or 18% of the largest.", "with_the_segregation_energy_counted": {"about": "That difference plus the segregation energy is the change in the activation energy of the flux that this defect carries, while it's dilute and in equilibrium with the perfect crystal. A strongly bound one soon fills its sites, and then gains less. Another defect may carry more.", "easiest_direction_less_the_perfect_crystal_eV": {"r²SCAN": -2.16, "PBEsol": -1.95, "RPBE": -1.73}, "agreement": "The methods agree on the sign. In r²SCAN, PBEsol and RPBE that flux has a lower activation energy along the boundary. They span 0.43 eV, or 20% of the largest."}, "log10_rates": {"about": "The common logarithm of (kT/h) exp(−E/kT), per second, with that migration barrier as E. The prefactor is assumed, and entropies and correlation are left out, so it may be off by a few powers of ten. It's for a defect that is already there.", "at_100_C": {"easiest direction": {"r²SCAN": -22.1, "PBEsol": -22.6, "RPBE": -21.1, "spread": 1.5}, "perfect crystal": {"r²SCAN": -48.6, "PBEsol": -46.8, "RPBE": -42.9, "spread": 5.7}}, "at_400_C": {"easiest direction": {"r²SCAN": -6.2, "PBEsol": -6.5, "RPBE": -5.7, "spread": 0.8}, "perfect crystal": {"r²SCAN": -20.9, "PBEsol": -19.9, "RPBE": -17.8, "spread": 3.1}}}}, "structures": {"of": "C in place of N, with one N vacancy, at the boundary, relaxed in r²SCAN", "cell_A": [[8.4644, 0.0, 0.0], [4.2322, 10.79, 0.0], [0.0, 0.0, 26.5496]], "boundary_at_z_A": 13.27, "symbols": "Ti Ti Ti Ti Ti Ti Ti Ti Ti Ti Ti Ti N N N N N N N N N N N N Ti Ti Ti Ti Ti Ti Ti Ti Ti Ti Ti Ti Ti Ti Ti Ti Ti Ti Ti Ti Ti Ti Ti Ti Ti Ti Ti Ti Ti Ti Ti Ti Ti Ti Ti Ti Ti Ti Ti Ti Ti Ti Ti Ti Ti Ti Ti Ti Ti Ti Ti Ti Ti Ti Ti Ti Ti Ti Ti Ti Ti Ti Ti Ti Ti Ti Ti Ti Ti Ti Ti Ti Ti Ti Ti Ti Ti Ti Ti Ti Ti Ti Ti Ti Ti Ti Ti Ti Ti Ti Ti Ti Ti Ti Ti Ti Ti Ti Ti Ti Ti Ti Ti Ti N N N N N N N N N N N N N N N N N N N N N N N N N N N N N N N N N N N N N N N N N N N N N N N N N N N N N N N N N N N N N N N N N N N N N N N N N N N N N N N N N N N N N N N N N N N N N N N N N N N N N N C", "lowest_form_A": [[3.17, 7.29, 0.97], [1.06, 5.28, 1.25], [3.17, 3.27, 1.74], [1.06, 3.27, 24.81], [3.17, 5.28, 25.3], [1.06, 7.29, 25.58], [7.41, 7.29, 0.97], [5.29, 5.28, 1.25], [7.41, 3.27, 1.74], [5.29, 3.27, 24.81], [7.41, 5.28, 25.3], [5.29, 7.29, 25.58], [1.06, 7.42, 0.96], [3.17, 5.31, 1.12], [1.06, 3.24, 1.57], [3.17, 3.24, 24.98], [1.06, 5.31, 25.43], [3.17, 7.42, 25.59], [5.29, 7.42, 0.96], [7.41, 5.31, 1.12], [5.29, 3.24, 1.57], [7.41, 3.24, 24.98], [5.29, 5.31, 25.43], [7.41, 7.42, 25.59], [1.06, 1.25, 2.18], [3.17, 10.06, 2.61], [1.06, 7.97, 2.87], [3.17, 5.8, 3.34], [1.06, 3.74, 3.74], [3.17, 1.68, 4.16], [1.06, 10.37, 4.6], [3.18, 8.29, 4.96], [1.06, 6.22, 5.36], [3.17, 4.14, 5.76], [1.06, 2.08, 6.19], [3.17, 0.0, 6.64], [1.06, 8.71, 7.08], [3.18, 6.64, 7.5], [1.06, 4.57, 7.9], [3.17, 2.5, 8.32], [1.06, 0.43, 8.66], [3.17, 9.12, 9.1], [1.06, 7.04, 9.54], [3.17, 5.0, 9.99], [1.05, 2.83, 10.4], [3.17, 0.73, 10.66], [1.06, 9.54, 11.08], [3.18, 7.53, 11.54], [1.08, 5.53, 12.07], [3.18, 3.44, 12.31], [1.08, 3.53, 14.26], [3.17, 5.59, 14.27], [1.08, 7.51, 15.01], [3.17, 9.54, 15.46], [1.05, 0.74, 15.89], [3.18, 2.74, 16.12], [0.96, 5.0, 16.61], [3.17, 7.1, 17.02], [1.06, 9.09, 17.44], [3.18, 0.43, 17.88], [1.08, 2.52, 18.22], [3.18, 4.54, 18.74], [1.08, 6.63, 19.03], [3.18, 8.7, 19.47], [1.06, 0.0, 19.92], [3.17, 2.07, 20.35], [1.05, 4.14, 20.76], [3.17, 6.23, 21.17], [1.06, 8.29, 21.59], [3.17, 10.37, 21.94], [1.06, 1.68, 22.39], [3.18, 3.74, 22.81], [1.06, 5.79, 23.23], [3.18, 7.97, 23.68], [1.06, 10.06, 23.94], [3.17, 1.25, 24.36], [5.29, 1.25, 2.18], [7.41, 10.06, 2.61], [5.29, 7.97, 2.87], [7.41, 5.8, 3.33], [5.29, 3.74, 3.74], [7.41, 1.68, 4.16], [5.29, 10.37, 4.6], [7.41, 8.29, 4.96], [5.29, 6.22, 5.36], [7.41, 4.15, 5.78], [5.29, 2.08, 6.19], [7.41, 0.0, 6.63], [5.29, 8.71, 7.08], [7.41, 6.65, 7.5], [5.29, 4.57, 7.9], [7.41, 2.5, 8.32], [5.29, 0.43, 8.66], [7.41, 9.12, 9.1], [5.29, 7.04, 9.54], [7.41, 4.99, 9.94], [5.3, 2.83, 10.4], [7.41, 0.74, 10.66], [5.29, 9.54, 11.08], [7.41, 7.52, 11.53], [5.27, 5.53, 12.07], [7.41, 3.49, 12.32], [5.27, 3.53, 14.26], [7.41, 5.54, 14.46], [5.27, 7.51, 15.01], [7.41, 9.53, 15.46], [5.3, 0.74, 15.88], [7.41, 2.82, 16.15], [5.39, 5.0, 16.61], [7.41, 7.06, 17.01], [5.29, 9.09, 17.44], [7.4, 0.42, 17.89], [5.27, 2.51, 18.22], [7.41, 4.56, 18.67], [5.27, 6.63, 19.03], [7.4, 8.71, 19.47], [5.29, 0.0, 19.92], [7.41, 2.07, 20.36], [5.3, 4.14, 20.76], [7.41, 6.23, 21.19], [5.29, 8.29, 21.59], [7.41, 10.36, 21.94], [5.29, 1.68, 22.39], [7.41, 3.74, 22.82], [5.29, 5.79, 23.22], [7.41, 7.97, 23.68], [5.29, 10.06, 23.94], [7.41, 1.25, 24.36], [3.18, 1.22, 2.01], [1.06, 10.0, 2.49], [3.17, 7.92, 2.92], [1.06, 5.8, 3.28], [3.17, 3.72, 3.69], [1.06, 1.66, 4.13], [3.17, 10.38, 4.57], [1.06, 8.31, 4.99], [3.17, 6.23, 5.41], [1.06, 4.16, 5.81], [3.17, 2.08, 6.23], [1.06, 0.0, 6.63], [3.17, 8.71, 7.04], [1.06, 6.63, 7.46], [3.17, 4.57, 7.87], [1.06, 2.49, 8.28], [3.17, 0.41, 8.7], [1.06, 9.13, 9.14], [3.18, 7.07, 9.58], [1.05, 4.99, 9.99], [3.17, 2.87, 10.34], [1.06, 0.79, 10.77], [3.17, 9.59, 11.25], [1.05, 7.55, 11.69], [1.05, 3.35, 12.32], [3.17, 3.46, 14.28], [1.06, 5.5, 14.39], [3.18, 7.56, 14.85], [1.06, 9.57, 15.29], [3.17, 0.78, 15.77], [1.07, 2.89, 16.19], [1.06, 7.06, 16.97], [3.18, 9.13, 17.41], [1.06, 0.4, 17.85], [3.17, 2.49, 18.26], [1.06, 4.57, 18.68], [3.18, 6.63, 19.08], [1.06, 8.7, 19.5], [3.18, -0.0, 19.91], [1.06, 2.08, 20.32], [3.18, 4.15, 20.75], [1.06, 6.22, 21.14], [3.18, 8.31, 21.56], [1.06, 10.38, 21.98], [3.17, 1.65, 22.42], [1.06, 3.72, 22.85], [3.17, 5.8, 23.26], [1.06, 7.91, 23.63], [3.18, 10.0, 24.05], [1.06, 1.22, 24.53], [7.41, 1.22, 2.01], [5.29, 10.0, 2.49], [7.41, 7.92, 2.92], [5.29, 5.8, 3.28], [7.41, 3.72, 3.7], [5.29, 1.66, 4.13], [7.41, 10.38, 4.57], [5.29, 8.31, 4.99], [7.41, 6.23, 5.41], [5.29, 4.16, 5.81], [7.41, 2.08, 6.23], [5.29, 0.0, 6.63], [7.41, 8.71, 7.04], [5.29, 6.63, 7.46], [7.41, 4.57, 7.87], [5.29, 2.49, 8.28], [7.41, 0.41, 8.69], [5.29, 9.13, 9.14], [7.41, 7.07, 9.58], [5.3, 4.99, 9.99], [7.41, 2.87, 10.36], [5.29, 0.79, 10.77], [7.41, 9.57, 11.25], [5.3, 7.56, 11.69], [7.41, 5.47, 12.15], [5.3, 3.35, 12.32], [7.41, 3.39, 14.24], [5.29, 5.5, 14.39], [7.41, 7.56, 14.85], [5.29, 9.57, 15.3], [7.41, 0.79, 15.77], [5.28, 2.89, 16.19], [7.41, 5.0, 16.56], [5.29, 7.06, 16.97], [7.41, 9.14, 17.41], [5.29, 0.4, 17.85], [7.41, 2.48, 18.27], [5.29, 4.57, 18.68], [7.41, 6.63, 19.09], [5.29, 8.7, 19.5], [7.41, -0.01, 19.91], [5.29, 2.08, 20.32], [7.41, 4.15, 20.74], [5.29, 6.22, 21.14], [7.41, 8.3, 21.56], [5.29, 10.38, 21.97], [7.41, 1.65, 22.42], [5.29, 3.72, 22.85], [7.41, 5.8, 23.26], [5.29, 7.92, 23.63], [7.41, 10.0, 24.06], [5.29, 1.22, 24.53], [3.17, 5.47, 12.14]], "top_of_the_easiest_route_A": [[3.17, 7.29, 0.97], [1.06, 5.28, 1.25], [3.17, 3.27, 1.74], [1.06, 3.27, 24.81], [3.17, 5.28, 25.3], [1.06, 7.29, 25.58], [7.41, 7.29, 0.97], [5.29, 5.28, 1.25], [7.41, 3.27, 1.74], [5.29, 3.27, 24.81], [7.41, 5.28, 25.3], [5.29, 7.29, 25.58], [1.06, 7.42, 0.96], [3.17, 5.31, 1.12], [1.06, 3.24, 1.57], [3.17, 3.24, 24.98], [1.06, 5.31, 25.43], [3.17, 7.42, 25.59], [5.29, 7.42, 0.96], [7.41, 5.31, 1.12], [5.29, 3.24, 1.57], [7.41, 3.24, 24.98], [5.29, 5.31, 25.43], [7.41, 7.42, 25.59], [1.06, 1.26, 2.19], [3.18, 10.06, 2.61], [1.06, 7.97, 2.87], [3.18, 5.8, 3.34], [1.06, 3.74, 3.73], [3.18, 1.68, 4.18], [1.06, 10.37, 4.61], [3.17, 8.3, 4.97], [1.06, 6.23, 5.36], [3.18, 4.15, 5.77], [1.06, 2.09, 6.19], [3.18, 0.01, 6.66], [1.05, 8.72, 7.1], [3.17, 6.64, 7.51], [1.06, 4.59, 7.92], [3.16, 2.52, 8.31], [1.04, 0.38, 8.7], [3.2, 9.1, 9.07], [1.11, 7.09, 9.58], [3.2, 5.04, 9.95], [1.07, 2.82, 10.41], [3.18, 0.77, 10.67], [0.93, 9.58, 11.1], [3.19, 7.54, 11.72], [1.06, 5.51, 12.08], [3.16, 3.5, 12.31], [1.06, 3.48, 14.25], [3.18, 5.5, 14.52], [1.05, 7.52, 14.95], [3.19, 9.52, 15.4], [1.06, 0.73, 15.89], [3.17, 2.81, 16.15], [1.05, 5.0, 16.61], [3.17, 7.05, 17.0], [1.07, 9.1, 17.42], [3.18, 0.42, 17.87], [1.05, 2.5, 18.23], [3.17, 4.56, 18.63], [1.05, 6.64, 19.05], [3.17, 8.7, 19.46], [1.06, -0.0, 19.91], [3.17, 2.08, 20.35], [1.06, 4.14, 20.77], [3.17, 6.22, 21.18], [1.06, 8.29, 21.58], [3.17, 10.36, 21.94], [1.06, 1.68, 22.38], [3.17, 3.74, 22.82], [1.06, 5.8, 23.21], [3.17, 7.97, 23.68], [1.06, 10.06, 23.93], [3.17, 1.25, 24.36], [5.29, 1.26, 2.19], [7.41, 10.06, 2.62], [5.29, 7.97, 2.87], [7.41, 5.8, 3.34], [5.29, 3.74, 3.73], [7.4, 1.68, 4.17], [5.29, 10.37, 4.61], [7.41, 8.3, 4.96], [5.29, 6.23, 5.37], [7.41, 4.15, 5.77], [5.29, 2.08, 6.2], [7.4, 0.02, 6.65], [5.3, 8.72, 7.09], [7.42, 6.64, 7.51], [5.3, 4.57, 7.92], [7.42, 2.52, 8.3], [5.3, 0.42, 8.68], [7.36, 9.1, 9.12], [5.27, 7.07, 9.49], [7.4, 5.0, 9.95], [5.29, 2.83, 10.4], [7.4, 0.84, 10.63], [5.32, 9.61, 11.22], [7.52, 7.49, 11.59], [5.3, 5.41, 12.06], [7.42, 3.51, 12.31], [5.29, 3.48, 14.25], [7.38, 5.52, 14.49], [5.26, 7.54, 14.92], [7.4, 9.53, 15.46], [5.3, 0.71, 15.87], [7.41, 2.81, 16.14], [5.29, 5.0, 16.59], [7.4, 7.05, 16.99], [5.28, 9.1, 17.43], [7.4, 0.41, 17.87], [5.29, 2.49, 18.23], [7.4, 4.57, 18.63], [5.29, 6.64, 19.06], [7.4, 8.7, 19.46], [5.29, -0.0, 19.9], [7.4, 2.08, 20.35], [5.29, 4.14, 20.77], [7.41, 6.22, 21.18], [5.29, 8.29, 21.58], [7.41, 10.36, 21.94], [5.29, 1.67, 22.38], [7.4, 3.74, 22.82], [5.29, 5.8, 23.2], [7.41, 7.97, 23.68], [5.29, 10.06, 23.93], [7.4, 1.25, 24.36], [3.18, 1.22, 2.03], [1.06, 10.0, 2.5], [3.18, 7.92, 2.93], [1.06, 5.8, 3.29], [3.17, 3.73, 3.7], [1.06, 1.66, 4.14], [3.17, 10.38, 4.58], [1.06, 8.31, 5.0], [3.18, 6.23, 5.41], [1.06, 4.16, 5.82], [3.18, 2.09, 6.24], [1.06, 0.01, 6.65], [3.17, 8.72, 7.06], [1.06, 6.65, 7.48], [3.18, 4.57, 7.88], [1.06, 2.49, 8.28], [3.17, 0.42, 8.71], [1.04, 9.15, 9.15], [3.19, 7.1, 9.62], [1.07, 5.01, 10.0], [3.18, 2.9, 10.35], [1.05, 0.8, 10.8], [3.19, 5.5, 12.18], [1.06, 3.37, 12.32], [3.17, 3.36, 14.24], [1.05, 5.45, 14.4], [3.15, 7.5, 14.92], [1.06, 9.56, 15.28], [3.17, 0.78, 15.76], [1.06, 2.87, 16.2], [3.17, 4.99, 16.56], [1.05, 7.06, 16.95], [3.17, 9.13, 17.39], [1.06, 0.4, 17.84], [3.17, 2.48, 18.27], [1.06, 4.56, 18.68], [3.17, 6.63, 19.08], [1.06, 8.7, 19.49], [3.17, -0.01, 19.91], [1.06, 2.08, 20.32], [3.17, 4.15, 20.73], [1.06, 6.22, 21.14], [3.17, 8.3, 21.55], [1.06, 10.38, 21.97], [3.17, 1.65, 22.41], [1.06, 3.72, 22.85], [3.17, 5.8, 23.26], [1.06, 7.92, 23.62], [3.17, 10.0, 24.05], [1.06, 1.22, 24.53], [7.41, 1.22, 2.02], [5.29, 10.0, 2.5], [7.41, 7.92, 2.93], [5.29, 5.8, 3.29], [7.41, 3.73, 3.7], [5.29, 1.66, 4.14], [7.41, 10.38, 4.58], [5.29, 8.31, 4.99], [7.41, 6.23, 5.41], [5.29, 4.16, 5.82], [7.41, 2.09, 6.23], [5.29, 0.0, 6.65], [7.4, 8.71, 7.06], [5.3, 6.64, 7.47], [7.41, 4.57, 7.87], [5.29, 2.48, 8.28], [7.4, 0.42, 8.71], [5.28, 9.13, 9.17], [7.43, 7.06, 9.6], [5.3, 5.0, 9.99], [7.41, 2.88, 10.34], [5.31, 0.8, 10.82], [7.39, 9.57, 11.27], [4.21, 8.9, 12.54], [7.4, 5.5, 12.17], [5.29, 3.38, 12.3], [7.41, 3.37, 14.24], [5.28, 5.46, 14.38], [7.4, 7.55, 14.83], [5.3, 9.56, 15.35], [7.41, 0.78, 15.76], [5.29, 2.86, 16.2], [7.4, 4.99, 16.55], [5.28, 7.06, 16.94], [7.4, 9.13, 17.4], [5.29, 0.4, 17.84], [7.4, 2.48, 18.26], [5.29, 4.56, 18.67], [7.4, 6.63, 19.08], [5.29, 8.7, 19.5], [7.4, -0.0, 19.9], [5.29, 2.08, 20.31], [7.4, 4.15, 20.73], [5.29, 6.22, 21.14], [7.41, 8.3, 21.55], [5.29, 10.38, 21.97], [7.4, 1.65, 22.41], [5.29, 3.72, 22.85], [7.41, 5.8, 23.26], [5.29, 7.92, 23.62], [7.41, 10.0, 24.05], [5.29, 1.22, 24.53], [1.08, 7.6, 11.8]]}, "run_times": ["search for forms and paths on the learned potential PET-MAD (231 atoms): 4,665 s on 16 vCPUs (Intel Xeon).", "r²SCAN relaxations of forms, paths and saddles in the DFT code, 24 runs (231 atoms): 22 to 208 s each on one H100.", "force constants on the learned potential PET-MAD, from which DFT's optimiser starts, 23 runs (231 atoms): 77 to 516 s each on 8 vCPUs (AMD EPYC, Intel Xeon).", "search for forms and paths on the learned potential PET-MAD, 11 runs (127 to 231 atoms): 4 to 1,083 s each on 8 vCPUs (AMD EPYC, Intel Xeon).", "r²SCAN single point, with a search for lower electronic states, in the DFT code, 18 runs (127 to 231 atoms): 30 to 118 s each on one H100.", "PBEsol stresses of the perfect crystal, for its lattice, in the DFT code (2 atoms): 5 s on 16 vCPUs (AMD EPYC).", "PBEsol single point, with a search for lower electronic states, in the DFT code, 8 runs (127 to 232 atoms): 20 to 48 s each on one H100.", "RPBE stresses of the perfect crystal, for its lattice, in the DFT code (2 atoms): 5 s on 16 vCPUs (AMD EPYC).", "RPBE single point, with a search for lower electronic states, in the DFT code, 8 runs (127 to 232 atoms): 19 to 54 s each on one H100.", "r²SCAN single point, with a search for lower electronic states, in the DFT code (232 atoms): 71 s on one H200.", "r²SCAN relaxations of forms, paths and saddles in the DFT code, 4 runs (127 atoms): 417 to 727 s each on 8 vCPUs (AMD EPYC 9755).", "r²SCAN single point, with a search for lower electronic states, in the DFT code (128 atoms): 316 s on 16 vCPUs (AMD EPYC).", "PBEsol single point, with a search for lower electronic states, in the DFT code (128 atoms): 151 s on 16 vCPUs (AMD EPYC).", "RPBE single point, with a search for lower electronic states, in the DFT code (128 atoms): 141 s on 16 vCPUs (AMD EPYC)."]}